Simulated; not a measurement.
{"material": "P-6m2 NbN(10-12) on Fm-3m NiO(100)", "family": "metals on semiconductors and insulators", "design": {"substrate": "NiO", "film": "NbN P-6m2", "fit": 1}, "method": "One abrupt interface between two stoichiometric slabs in vacuum, at 0 K, with the film strained to the substrate. Indices are on the axes of each space group's standard setting. Each crystal was relaxed beforehand in r²SCAN+rVV10 in VASP. The learned potential PET-MAD ranked its faces and endings, and with D3 chose the arrangement, and but for magnetic metals and some other magnets set the film's thinning and inner displacements and each slab's far face, which DFT holds as they are. r²SCAN+rVV10 in our DFT code (PAW, 480 eV, dipole correction) relaxed up to 6 Å on each side of the interface, and the same atoms of each slab alone, for up to three pairs of endings. The values are those of the pair with the highest work of separation less the cost of its two cuts, which is the potential's less what the bare slabs gain in DFT. Band edges are those of the unstrained bulk crystals in HSE06, plus any spin–orbit shift from r²SCAN in VASP, lined up by the atoms' potentials in each slab's middle, and followed to the interface along any field there.", "check_against_measurements": {"summary": "The barriers were compared with published measurements on 249 pairs, whatever face was measured and with a pair's two barriers related by its measured gap, and were 0.45 eV off for electrons and 0.53 for holes (root mean square), with the largest misses on wide gaps. Their differences between two substrates under one metal beat predicting none, though for electrons only narrowly without the gaps of over 5 eV, but those between two metals on one substrate didn't: they were 0.44 eV off against 0.38, though 70% of those measured at 0.2 eV or more had the right sign. The works were compared with those of 62 pairs, mostly from liquid drops on ceramics or glass and then raised by 28% (the median by which the solid metals' calculated surface energies exceed their liquids' measured surface tensions), and were 0.76 J/m² too high on average, most of all on nitrides, SiC and diamond, and their differences were worse than predicting none (1.04 against 0.54 J/m²). The dipole is unchecked. Where two metals' barriers were calculated to differ by 0.65 eV or more, the measured difference was typically a third of that, so a ranking of metals is the calculation's, and may not hold in real contacts. The 25 electron barriers that were calculated at 0.6 eV or less, with 1.5 eV or more for holes, were 0.5 eV too low on average. About a fifth of the library was added after this comparison: most of its magnets, ordered alloys and semimetals, every crystal of over 24 atoms, and those with Pr, Nd or a noble gas. Eleven electron barriers with those metals, seven of them Cr's, were then 0.77 eV off, or 0.43 without Cr on BN, which was 2.2 eV too low. Three more were stopped unfinished.", "properties": {"electron barrier": {"bar": "missed, with an error in a change of substrate of 0.63 eV, against a bar of 0.40 and 1.31 for predicting no change", "least_change_taken_as_resolved": "0.65 eV"}, "hole barrier": {"bar": "missed, with an error in a change of substrate of 0.80 eV, against a bar of 0.40 and 1.71 for predicting no change", "least_change_taken_as_resolved": "0.8 eV"}}, "failed": {"a barrier's change between two metals on one substrate": "an error of 0.44 eV, against a bar of 0.40 and 0.38 for predicting no change", "work of separation": "an error in a change of 1.04 J/m², against a bar of 0.45 and 0.54 for predicting no change"}}, "known_limit": "Against measurements of liquid metals on crystals with a gap, this method's works of separation did worse than predicting no change. They are those of ideal, clean faces, and can be many times the measured ones, above all on diamond, SiC and nitrides. Our DFT code often warns that a k-mesh, which is shifted off Γ, lacks the crystal's symmetry. For 107 bulk crystals with that warning, the HSE06 gaps were within 0.1 eV of VASP's. Its effect on the slabs is untested.", "warnings": ["HSE06 can miss a magnet's gap by over 1 eV. It makes those of iron(III)'s and chromium(III)'s oxides too wide, and those of manganese(II)'s compounds too narrow.", "Nothing tests how far the two crystals would react in time, or whether this interface could be grown. Other faces, endings or oxygen contents can give very different values."], "substrate": {"formula": "NiO", "space_group": "Fm-3m", "lattice_lengths_A": [4.149, 4.149, 4.149], "face": "(100)", "cells_in_the_ending": 1, "outer_planes_before_relaxing": "Ni₂O₂, Ni₂O₂ at 2.1 Å", "on_the_relaxed_bare_face": "each element's outermost atom lies at a depth of 0.0 Å for O and 0.0 Å for Ni", "space_group_note": "The group is that without the spins. The cell was relaxed in a magnetic order of lower symmetry.", "hse06_gap_eV": 4.63, "r2scan_rvv10_gap_without_spin_orbit_coupling_eV": 2.4, "spin_orbit_coupling_included": false, "bare_ionisation_energy_eV": 6.07, "bare_electron_affinity_eV": 1.44}, "film": {"formula": "NbN", "space_group": "P-6m2", "lattice_lengths_A": [2.948, 2.948, 2.873], "face": "(10-12)", "cells_in_the_ending": 1, "outer_planes_before_relaxing": "Nb, N at 0.8 Å, Nb at 1.3 Å, N at 2.1 Å", "on_the_relaxed_bare_face": "each element's outermost atom lies at a depth of 0.0 Å for Nb and 0.8 Å for N", "note": "The lattice lengths are the unstrained crystal's, and the bare levels the strained film's.", "bare_work_function_eV": 4.04}, "fit": "1 cell of NbN(10-12) on 1 of NiO(100), with [1-210] along [011], in 17.2 Å² and 56 atoms; the film is strained by +0.1% and −0.4% in the plane and +0.1% along its normal", "values": {"electron_barrier_eV": 2.58, "hole_barrier_eV": 2.05, "work_of_separation_J_per_m2": 3.01, "shortest_distance_across_A": 2.03, "interface_dipole_eV": 0.02}, "standard_errors": {}, "definitions": {"electron_barrier_eV": "The substrate's conduction edge less the Fermi level.", "hole_barrier_eV": "The Fermi level less the substrate's valence edge.", "work_of_separation_J_per_m2": "The energy to part the interface into two relaxed slabs, with the film still strained.", "shortest_distance_across_A": "The shortest distance between an atom of the substrate and one of the film.", "interface_dipole_eV": "How far joining raises the film's levels against the substrate's, from where a common vacuum level puts them."}, "search": ["the learned potential PET-MAD, with D3's dispersion, relaxed 32 placings of 2 pairs of endings, and has a work of separation of 2.07 J/m² for this one", "NiO ends, before relaxing and in one cell of its face, in Ni₂O₂, Ni₂O₂ at 2.1 Å", "NbN ends, before relaxing and in one cell of its face, in Nb, N at 0.8 Å, Nb at 1.3 Å, N at 2.1 Å", "the potential has no spin, and was given Mg in place of Ni"], "other_endings": ["in the same DFT with NbN ending in N, Nb at 0.4 Å, N at 1.3 Å, Nb at 1.7 Å, which ranks 0.75 J/m² behind: electron barrier 2.55 eV, hole barrier 2.08 eV, dipole +0.14 eV and work of separation 2.44 J/m², with a bare work function of 4.13 eV for NbN and N–Ni nearest across (its joined cell's furthest atom, of Ni, moved 0.40 Å)"], "bonding": "shortest distance across 2.03 Å (Nb–O, the film's atom first); contacts within 1.17 times their covalent radii and 0.7 Å of both atoms' shortest: Nb–O 5.8 per nm² at 2.03 Å, Nb–Ni 5.8 per nm² at 3.04 Å", "magnetism": ["bulk NiO is antiferromagnetic, with 1.6 µB on Ni, which came lowest from 3 collinear starts in VASP's r²SCAN before it was relaxed, by 170 meV for each magnetic atom; longer and non-collinear orders weren't tried, and the real crystal's may differ", "in our DFT code's spheres, which differ from VASP's, its magnetic atoms nearest the interface have 1.3 to 1.4 µB on Ni, against 1.6 µB on Ni at the bare face; inside the slab they have 1.6 µB on Ni", "NiO's cells are counted as magnetic ones, and its slab's moments needn't cancel", "with spins started as in the bulk, the joined cell has 0.4 µB, and its parts 0.0"], "moments_of_the_structures_atoms_bohr_magnetons": [1.56, 0.06, -1.56, -0.06, 1.58, -0.03, -1.58, 0.03, 1.56, -0.0, -1.57, 0.0, 1.57, -0.0, -1.57, 0.0, 1.57, -0.0, -1.57, 0.0, 1.57, -0.0, -1.57, 0.0, 1.56, 0.01, -1.57, 0.01, 1.58, -0.01, -1.56, -0.01, 1.4, -0.04, -1.29, 0.04, -0.0, 0.0, -0.0, -0.01, -0.0, -0.01, 0.0, -0.0, -0.0, 0.0, 0.0, -0.0, 0.0, 0.0, -0.0, 0.01, 0.0, 0.01, -0.01, 0.13], "structure": {"cell_A": [[2.936, 0.0, 0.0], [0.0, 5.862, 0.0], [0.0, 0.0, 44.8]], "symbols": "Ni O Ni O Ni O Ni O Ni O Ni O Ni O Ni O Ni O Ni O Ni O Ni O Ni O Ni O Ni O Ni O Ni O Ni O N Nb N Nb N Nb N Nb N Nb N Nb N Nb N Nb N Nb N Nb", "substrate_atoms": 36, "positions_from_the_learned_potential_A": [[2.93, 5.84, 6.96], [1.47, 1.44, 6.95], [2.93, 2.91, 6.96], [1.47, 4.37, 6.95], [1.47, 1.44, 9.06], [2.93, 2.91, 9.08], [1.47, 4.37, 9.06], [2.93, 5.84, 9.08], [2.94, 2.91, 11.16], [1.47, 4.37, 11.18], [2.94, 5.84, 11.16], [1.47, 1.44, 11.18], [1.47, 4.37, 13.27], [0.0, 5.84, 13.27], [1.47, 1.44, 13.27], [0.0, 2.91, 13.27], [0.0, 5.84, 15.35], [1.47, 1.45, 15.35], [0.0, 2.91, 15.35], [1.47, 4.38, 15.35], [1.47, 1.45, 17.42], [0.0, 2.92, 17.42], [1.47, 4.38, 17.42], [0.0, 5.85, 17.42], [0.0, 2.92, 19.53], [1.47, 4.38, 19.51], [0.0, 5.84, 19.53], [1.47, 1.45, 19.52], [1.47, 4.39, 21.63], [0.0, 5.83, 21.64], [1.47, 1.44, 21.61], [0.0, 2.94, 21.62], [0.0, 0.09, 23.88], [1.47, 1.48, 23.63], [0.0, 2.84, 23.7], [1.47, 4.33, 23.84], [1.47, 5.84, 37.85], [0.0, 0.99, 37.12], [2.94, 3.08, 36.63], [1.47, 4.5, 36.02], [1.47, 0.87, 35.39], [0.0, 2.33, 34.62], [0.0, 4.5, 34.27], [1.47, 0.07, 33.41], [1.47, 2.28, 32.95], [0.0, 3.72, 32.15], [0.0, 0.04, 31.73], [1.47, 1.49, 30.89], [1.47, 3.67, 30.48], [0.0, 5.13, 29.63], [0.0, 1.44, 29.24], [1.47, 2.88, 28.35], [1.47, 5.08, 27.99], [0.0, 0.66, 27.1], [0.0, 2.8, 26.7], [1.47, 4.33, 25.95]], "relaxed_positions_A": [[2.93, 5.84, 6.96], [1.47, 1.44, 6.95], [2.93, 2.91, 6.96], [1.47, 4.37, 6.95], [1.47, 1.44, 9.06], [2.93, 2.91, 9.08], [1.47, 4.37, 9.06], [2.93, 5.84, 9.08], [2.94, 2.91, 11.16], [1.47, 4.37, 11.18], [2.94, 5.84, 11.16], [1.47, 1.44, 11.18], [1.47, 4.37, 13.27], [0.0, 5.84, 13.27], [1.47, 1.44, 13.27], [0.0, 2.91, 13.27], [0.0, 5.84, 15.35], [1.47, 1.45, 15.35], [0.0, 2.91, 15.35], [1.47, 4.38, 15.35], [1.47, 1.45, 17.42], [0.0, 2.92, 17.42], [1.47, 4.38, 17.42], [0.0, 5.85, 17.42], [0.0, 2.92, 19.5], [1.47, 4.39, 19.5], [0.0, 5.86, 19.51], [1.47, 1.46, 19.5], [1.47, 4.42, 21.57], [0.0, 5.86, 21.6], [1.47, 1.46, 21.6], [0.0, 2.95, 21.56], [0.0, 0.12, 23.88], [1.47, 1.52, 23.63], [0.0, 2.92, 23.65], [1.47, 4.4, 23.67], [1.47, 5.84, 37.65], [-0.0, 0.99, 36.92], [2.93, 3.08, 36.43], [1.47, 4.49, 35.82], [1.47, 0.87, 35.2], [0.0, 2.33, 34.42], [0.0, 4.5, 34.07], [1.47, 0.07, 33.21], [1.47, 2.27, 32.75], [-0.0, 3.71, 31.95], [0.0, 0.04, 31.53], [1.47, 1.48, 30.7], [1.47, 3.67, 30.28], [0.0, 5.12, 29.42], [0.0, 1.41, 29.04], [1.47, 2.87, 28.22], [1.47, 5.06, 27.74], [0.0, 0.66, 26.87], [0.0, 2.8, 26.65], [1.47, 4.18, 25.69]], "largest_force_eV_per_A": 0.071}, "run_times": ["structure search with the learned potential PET-MAD and D3 (56 atoms): 148 s on 16 vCPUs (Intel Xeon).", "r²SCAN+rVV10 potentials and edges of a bulk crystal in our DFT code (4 atoms): 7 s on 16 vCPUs (AMD EPYC).", "HSE06 band edges of a bulk crystal in our DFT code (4 atoms): 9 s on 16 vCPUs (AMD EPYC).", "r²SCAN+rVV10 relaxation of a slab in our DFT code, 6 runs (20 to 56 atoms): 29 to 1,487 s each on 16 vCPUs (AMD EPYC, Intel Xeon).", "r²SCAN+rVV10 single point of a slab in our DFT code, 5 runs (20 to 56 atoms): 20 to 352 s each on 16 vCPUs (Intel Xeon)."]}